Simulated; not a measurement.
{"what": "One H atom of 5 eV hits Si₀.₅Ge₀.₅(100)-(2×1), with one Cl on each dimer atom, along the normal, as an ion from a plasma would", "aimed_at": "point 1 of an evenly scattered sequence", "series": "Other records change one of the energy, the projectile, the angle, the aim and the surface.", "method": "Born–Oppenheimer dynamics on r²SCAN forces from plane-wave PAW DFT in VASP, at a cutoff of 400 eV, with the PAW files Si_GW, Ge_d, H_GW and Cl_h, the Γ point, Gaussian smearing of 0.08 eV and no dipole correction. Our script moved the atoms by velocity Verlet, with a varying time step. The slab was relaxed in r²SCAN, to forces of 0.04 eV/Å, and starts at rest, with no thermal or zero-point motion. The H arrives as a neutral atom with 5 eV far from the surface, and stands for an ion that has been neutralised on its way in. It starts spin-polarised, and the total spin is free to change. The atoms at the slab's back are on weak springs, with friction and a mass of at least 16 daltons, so that they take up the shock as a deep solid would. Atoms over 6.3 Å to the side of the first contact have a weaker friction, which takes up what would have spread sideways, unless the projectile has touched them or they're off their sites. Spin-polarised states are tried as atoms come loose. They're also tried every 70 steps while a bond is broken. From 23 fs on, up to 32 more trials come every four steps while a recoil of B, C, N, O, S, Se, Mo or W that has been torn from its bonds has no moment, or has come back with a high spin (when a lower one is tried), and up to 20 of them every ten steps while a bond is broken and there's no spin. A torn recoil counts as loose. If a trial's state is lower, and the atom or group that gains the moment is loose, that gets the difference back as motion, having been pulled back by too high a state. Otherwise the difference is lost. Whatever comes clear of the slab is taken out of the cell, and its energy is corrected for the rest of its way by calculating it and the slab apart. The run ends 60 fs after the last atom had 1 eV or was on its way out, or at a limit of time or steps. It goes on for up to 510 fs after the hardest collision while a halogen, or a projectile heavier than He, is driven in and most of the energy is potential, since it may then rebound. If a bond has changed, an atom other than H is over 2 Å from its place, or the slab has gained or lost an atom, it's then relaxed with its back held, which is a sudden quench.", "surface": "The slab was cut from the bulk crystal, with 7 atomic layers and an H-capped back. The lowest 2 layers and their H are held. The alloy is one random arrangement, with each layer half Ge and every dimer Si–Ge, whereas Ge gathers at a real face. For this impact it was repeated sideways, to 2 times the area. The cell is Ge₅₆Si₅₆Cl₁₆H₃₂, over 245 Å², and 11.2 Å thick. Here only 64 atoms count as its back, and the rest are free.", "known_errors": "This is one trajectory, and no yield or mean. The first collision changes smoothly with the aim and the energy, but what leaves and what damage stays can change wholly with a shift of a few tenths of an Å, as a real surface's vibrations would bring. The surface is undamaged, where one under a plasma is soon disordered. The electrons stay in their ground state, so an ion's neutralisation energy and any heating of the electrons are left out. Along the part of its path that lies no more than 1 Å outside the slab, Lindhard and Scharff's formula puts the projectile's loss to them at 0.2 eV (3% of its energy), which is only a rough guide for so slow an atom. The usual cells' sizes and frictions were tested with the learned potential NEP89 and a ZBL repulsion, on 780 impacts of Ar at 25 to 75 eV on 13 surfaces, against cells of about 800 to 1,500 atoms, which for the amorphous ones were wider but no deeper. The projectile's fate was the same in 97%, and the energy that it kept differed by a mean 0.4% of the impact's. Where either cell lost an atom off its top, both lost as many in about 70%. The counts of broken bonds differed by 28% of their mean. This sort of impact hasn't been checked against measurements.", "depths": "Depths count down from the host's top, which is the highest atom of its own elements in the slab at rest, outside any loose molecule, and are negative above that. Bonds are judged by distance.", "first_atoms_near_the_line_of_flight_in_r²SCAN": [{"atom": "Cl", "depth_Å": -2.04, "off_the_line_by_Å": 0.53, "bonded_to": "1 Ge", "its_shortest_bond_Å": 2.17, "Bader_charge_e": -0.52}, {"atom": "Ge", "depth_Å": 0.01, "off_the_line_by_Å": 1.22, "bonded_to": "2 Ge, 1 Si and 1 Cl", "its_shortest_bond_Å": 2.17, "Bader_charge_e": 0.43}, {"atom": "Ge", "depth_Å": 1.21, "off_the_line_by_Å": 1.98, "bonded_to": "3 Ge and 1 Si", "its_shortest_bond_Å": 2.38, "Bader_charge_e": -0.12}, {"atom": "Si", "depth_Å": 3.93, "off_the_line_by_Å": 1.53, "bonded_to": "3 Ge and 1 Si", "its_shortest_bond_Å": 2.37, "Bader_charge_e": 0.27}], "outcome_in_r²SCAN": "The H is reflected, and keeps 4.84 eV (96.9% of its energy). Nothing else leaves within 87 fs. No bond is left broken or new.", "the_trajectory_in_r²SCAN": {"fs": 87, "steps": 112, "the_projectile's_greatest_depth_Å": -2.77, "its_closest_approaches_Å": {"Cl": 0.98, "Ge": 3.1}, "what_came_clear": [{"what": "H", "through": "the top", "clear_after_fs": 26, "kinetic_energy_far_away_eV": 4.84, "degrees_from_the_normal": 72, "turned_by_degrees": 108, "cost_of_the_rest_of_its_way_when_taken_out_eV": 0.03}], "greatest_kinetic_energy_of_one_of_the_slab's_atoms_eV": {"Si": {"in_the_trajectory": 0.01, "from_a_head-on_collision_of_two_free_atoms": 0.67}, "Ge": {"in_the_trajectory": 0.04, "from_a_head-on_collision_of_two_free_atoms": 0.27}, "Cl": {"in_the_trajectory": 0.12, "from_a_head-on_collision_of_two_free_atoms": 0.54}}, "where_the_energy_is_at_the_end_eV": {"the_motion_of_all_that_left": 4.84, "the_motion_of_all_that_stayed": 0.05, "potential_energy": 0.09, "taken_up_by_friction": 0.0, "lost_by_the_total's_error": 0.01}, "some_steps": {"columns": ["fs", "the projectile's depth, Å", "its kinetic energy, eV", "its nearest atom, Å", "the slab's kinetic energy, eV", "the potential energy, eV"], "rows": [[0.3, -4.95, 5.02, "Cl 2.96", 0.0, -0.02], [2.3, -4.32, 5.0, "Cl 2.34", 0.0, 0.0], [4.4, -3.69, 4.92, "Cl 1.73", 0.0, 0.08], [6.4, -3.06, 4.09, "Cl 1.15", 0.01, 0.89], [7.5, -2.82, 1.63, "Cl 0.98", 0.02, 3.41], [9.3, -2.79, 4.48, "Cl 1.26", 0.14, 0.37], [11.4, -2.91, 4.71, "Cl 1.86", 0.13, 0.17], [13.5, -3.03, 4.77, "Cl 2.18", 0.13, 0.11], [17.7, -3.32, 4.62, "Cl 1.77", 0.13, 0.25], [19.8, -3.5, 4.67, "Cl 1.91", 0.13, 0.19], [21.9, -3.7, 4.79, "Cl 2.25", 0.13, 0.07], [26.1, -4.11, 4.88, "Cl 3.21", 0.12, -0.01], [68.5, null, null, null, 0.06, 0.08]]}}, "the_hardest_collision": {"about": "The step with the greatest force on the projectile, before anything had left. Its potential energy counts from the slab at rest and the projectile far away, and is a single point in each method on r²SCAN's structures. ", "fs": 7.5, "depth_Å": -2.82, "nearest_atom": "Cl", "distance_Å": 0.98, "r²SCAN_force_eV_per_Å": 24.2, "the_projectile's_kinetic_energy_eV": 1.63, "potential_energy_eV": {"r²SCAN": 3.41, "r²SCAN+rVV10": 3.38, "PBEsol": 3.22, "RPBE": 3.53}, "the_methods'_spread": "0.31 eV, which is 6% of the impact's energy"}, "starting_structure": {"about": "36 atoms at and beneath the first contact, relaxed in r²SCAN. All places are in Cartesian Å, with x and y from the aim, and z from the host's top. The line of flight crosses x = y = 0 at z = 4.03.", "cell": [[11.067, 11.067, 0.0], [-11.067, 11.067, 0.0], [0.0, 0.0, 25.2]], "r²SCAN_gap_on_these_k-points_eV": 1.31, "atoms": ["Cl -0.28 0.45 2.04", "Cl 5.23 0.29 2.00", "Cl -5.83 0.29 2.00", "Cl -0.29 -5.15 1.97", "Cl 2.46 3.15 1.93", "Cl -3.05 -2.46 1.90", "Cl -3.00 3.23 1.90", "Cl 2.50 -2.33 1.85", "Si 2.00 3.64 0.00", "Ge -0.79 0.93 -0.01", "Si -2.51 2.70 -0.02", "Si -3.53 -1.95 -0.02", "Ge -5.28 -0.21 -0.04", "Ge 5.79 -0.21 -0.04", "Ge 0.26 5.39 -0.06", "Ge 0.26 -5.68 -0.06", "Si 2.99 -2.85 -0.07", "Ge -1.72 -0.98 -1.21", "Ge -4.33 1.70 -1.21", "Ge 3.81 4.57 -1.22", "Si 1.22 -3.83 -1.25", "Ge 1.10 1.83 -1.28", "Si -1.58 4.45 -1.30", "Si -4.45 -3.69 -1.30", "Si 3.95 -1.10 -1.32", "Ge -0.21 -2.40 -2.53", "Si 2.55 0.37 -2.58", "Si -0.27 3.15 -2.77", "Ge -3.01 0.38 -2.78", "Si 1.16 -0.99 -3.93", "Ge -1.65 -3.79 -3.99", "Si 3.88 1.73 -4.02", "Si -1.61 1.77 -4.08", "Ge 1.11 4.50 -4.16", "Ge -4.44 -1.01 -4.16", "Ge -0.22 0.35 -5.36"]}, "run_times": ["r²SCAN relaxation in VASP (160 atoms): 1,441 s on 32 vCPUs (AMD EPYC).", "single points of a free atom or molecule in VASP, in several spin states (r²SCAN) (1 atoms): 30 s on 16 vCPUs (AMD EPYC).", "a leg of a r²SCAN trajectory in VASP, 5 runs (161 atoms): 2,007 to 8,137 s each on 32 vCPUs (AMD EPYC, Intel Xeon).", "single points in VASP (r²SCAN, r²SCAN+rVV10, PBEsol, RPBE), 2 runs (160 to 161 atoms): 435 to 1,586 s each on 32 vCPUs (AMD EPYC, Intel Xeon).", "single points of a free atom or molecule in VASP, in several spin states (r²SCAN, r²SCAN+rVV10, PBEsol, RPBE) (1 atoms): 65 s on 16 vCPUs (AMD EPYC).", "r²SCAN single point in VASP, with Bader's charges by critic2 (160 atoms): 455 s on 32 vCPUs (AMD EPYC)."]}